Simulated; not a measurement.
{"material": "Pnma YF₃(010) on P4₂/mnm MgF₂(110)", "family": "junctions of semiconductors and insulators", "design": {"substrate": "MgF2", "film": "YF3", "fit": 1}, "method": "One abrupt interface between two stoichiometric slabs in vacuum, at 0 K, with the film strained to the substrate. Each crystal was relaxed beforehand in r²SCAN+rVV10 in VASP. The learned potential PET-MAD ranked its faces and endings, and with D3 chose the arrangement, and but for a ferromagnet set the film's thinning and inner displacements and each slab's far face, which DFT holds as they are. r²SCAN+rVV10 in our DFT code (PAW, 480 eV, dipole correction) relaxed up to 6 Å on each side of the interface, and the same atoms of each slab alone, for up to three pairs of endings. The values are those of the pair with the highest work of separation less what its two cuts cost in the potential. Band edges are those of the unstrained bulk crystals in HSE06, plus any spin–orbit shift from r²SCAN in VASP, lined up by the atoms' potentials in each slab's middle, and followed to the interface along any field there.", "check_against_measurements": {"summary": "The valence offsets were compared with published measurements on 103 pairs, whatever face was measured, and the conduction offsets on 40, many of them derived from measured gaps. They were 0.91 and 0.93 eV off (root mean square). Half of the valence offsets were within 0.38 eV, but 19 missed by over 1 eV, and the worst by 3.9 eV. Sorted afterwards, those with a face that is said to be made neutral by a partly filled plane, or with a warning of a field, did no better than predicting no change, and those with a gap of over 6 eV were about 1.2 eV off. The work and the dipole are unchecked. About a fifth of the library was added after this comparison: most of its magnets, ordered alloys and semimetals, every crystal of over 24 atoms, and those with Pr, Nd or a noble gas.", "properties": {"valence offset": {"bar": "missed, with a mean error in a change of 0.92 eV, against a bar of 0.35 and 1.76 for predicting no change", "least_change_taken_as_resolved": "0.95 eV"}, "conduction offset": {"bar": "missed, with a mean error in a change of 0.70 eV, against a bar of 0.35 and 1.42 for predicting no change", "least_change_taken_as_resolved": "0.95 eV"}}}, "warnings": ["Nothing tests whether the two crystals would react, or whether this interface could be grown. Other faces, endings or oxygen contents can give very different values."], "caution": "Some of these results are doubtful; see the notes after them.", "substrate": {"formula": "MgF2", "space_group": "P4_2/mnm", "lattice_lengths_A": [4.586, 4.586, 3.027], "face": "(110)", "cells_in_the_ending": 1, "outer_planes_before_relaxing": "F, Mg₂F₂ at 1.3 Å, F at 2.6 Å", "hse06_gap_eV": 9.63, "spin_orbit_coupling_included": false, "bare_ionisation_energy_eV": 11.37, "bare_electron_affinity_eV": 1.74}, "film": {"formula": "YF3", "space_group": "Pnma", "lattice_lengths_A": [6.37, 6.835, 4.34], "face": "(010)", "cells_in_the_ending": 1, "outer_planes_before_relaxing": "F₂, Y₂F₂ at 1.3 Å, F₂ at 2.6 Å", "hse06_gap_eV": 10.31, "spin_orbit_coupling_included": true, "bare_ionisation_energy_eV": 10.71, "bare_electron_affinity_eV": 0.4}, "fit": "2 cells of YF₃(010) on 3 of MgF₂(110), with [100] along [1-10], in 58.9 Å² and 204 atoms; the film is strained by +4.6% and +1.8% in the plane and −1.7% along its normal", "values": {"valence_offset_eV": -0.16, "conduction_offset_eV": 0.53, "work_of_separation_J_per_m2": 0.8, "shortest_distance_across_A": 1.9, "interface_dipole_eV": -0.82, "alignment": "straddling (type I), with the lower conduction edge in MgF₂ and the higher valence edge in MgF₂"}, "standard_errors": {}, "definitions": {"valence_offset_eV": "The film's valence edge less the substrate's.", "conduction_offset_eV": "The film's conduction edge less the substrate's.", "work_of_separation_J_per_m2": "The energy to part the interface into two relaxed slabs, with the film still strained.", "shortest_distance_across_A": "The shortest distance between an atom of the substrate and one of the film.", "interface_dipole_eV": "How far joining raises the film's levels against the substrate's, from where a common vacuum level puts them."}, "search": ["the learned potential PET-MAD, with D3's dispersion, relaxed 32 placings, and has a work of separation of 0.80 J/m² for this one", "MgF₂ ends, before relaxing and in one cell of its face, in F, Mg₂F₂ at 1.3 Å, F at 2.6 Å", "YF₃ ends, before relaxing and in one cell of its face, in F₂, Y₂F₂ at 1.3 Å, F₂ at 2.6 Å"], "other_endings": [], "bonding": "shortest distance across 1.90 Å (F–Mg, the film's atom first); contacts within 1.17 times their covalent radii and 0.7 Å of both atoms' shortest: F–Mg 3.4 per nm² at 1.90–2.00 Å, Y–F 3.4 per nm² at 2.27–2.28 Å", "structure": {"cell_A": [[0.0, 6.486, 0.0], [-9.08, 0.0, 0.0], [0.0, 0.0, 53.76]], "symbols": "F Mg Mg F F F F Mg Mg F F F F Mg Mg F F F F Mg Mg F F F F Mg Mg F F F F Mg Mg F F F F Mg Mg F F F F Mg Mg F F F F Mg Mg F F F F Mg Mg F F F F Mg Mg F F F F Mg Mg F F F F Mg Mg F F F F Mg Mg F F F F Mg Mg F F F F Mg Mg F F F F Mg Mg F F F F Mg Mg F F F F F Y Y F F F F F F Y Y F F F F F F Y Y F F F F F F Y Y F F F F F F Y Y F F F F F F Y Y F F F F F F Y Y F F F F F F Y Y F F F F F F Y Y F F F F F F Y Y F F F F F F Y Y F F F F F F Y Y F F F F", "substrate_atoms": 108, "positions_from_the_learned_potential_A": [[-6.06, 0.01, 7.18], [-6.05, 3.24, 8.59], [-4.54, 0.0, 8.33], [-4.54, 2.02, 8.38], [-4.54, 4.47, 8.37], [-6.06, 6.48, 9.74], [-6.05, 3.25, 10.5], [-6.05, 0.0, 11.71], [-4.54, 3.24, 11.79], [-4.54, 5.2, 11.75], [-4.54, 1.29, 11.75], [-6.05, 3.24, 13.04], [-6.05, 0.0, 13.73], [-6.05, 3.24, 15.01], [-4.54, 0.0, 15.01], [-4.54, 1.96, 15.01], [-4.54, 4.52, 15.01], [-6.05, 0.0, 16.29], [-6.05, 3.24, 16.97], [-6.05, 0.0, 18.25], [-4.54, 3.24, 18.25], [-4.54, 5.21, 18.25], [-4.54, 1.28, 18.25], [-6.05, 3.24, 19.53], [-6.05, 0.0, 20.21], [-6.05, 3.25, 21.49], [-4.52, 6.48, 21.53], [-4.54, 1.96, 21.51], [-4.52, 4.52, 21.5], [-6.06, 6.44, 22.76], [-6.07, 3.27, 23.44], [-6.05, 6.41, 24.72], [-4.61, 3.24, 24.78], [-4.44, 5.19, 24.69], [-4.59, 1.27, 24.72], [-6.1, 3.28, 26.02], [-3.03, 0.01, 7.18], [-3.02, 3.24, 8.59], [-1.52, 0.0, 8.33], [-1.51, 2.02, 8.38], [-1.51, 4.47, 8.37], [-3.03, 6.48, 9.74], [-3.03, 3.25, 10.5], [-3.03, 0.0, 11.71], [-1.51, 3.24, 11.79], [-1.51, 5.2, 11.75], [-1.51, 1.29, 11.75], [-3.03, 3.24, 13.04], [-3.03, 0.0, 13.73], [-3.03, 3.24, 15.01], [-1.51, 0.0, 15.01], [-1.51, 1.96, 15.01], [-1.51, 4.52, 15.01], [-3.03, 0.0, 16.29], [-3.03, 3.24, 16.97], [-3.03, 0.0, 18.25], [-1.51, 3.24, 18.25], [-1.51, 5.21, 18.25], [-1.51, 1.28, 18.25], [-3.03, 3.24, 19.53], [-3.03, 0.0, 20.21], [-3.02, 3.24, 21.54], [-1.53, 0.0, 21.48], [-1.52, 1.96, 21.5], [-1.52, 4.53, 21.5], [-2.98, 0.02, 22.83], [-3.0, 3.23, 23.55], [-3.03, 0.07, 24.85], [-1.54, 3.28, 24.9], [-1.49, 5.26, 24.97], [-1.43, 1.3, 24.84], [-3.2, 3.07, 26.15], [-0.0, 0.01, 7.18], [-9.08, 3.24, 8.59], [-7.57, 0.0, 8.33], [-7.56, 2.02, 8.38], [-7.56, 4.47, 8.37], [-0.0, 6.48, 9.74], [-0.0, 3.25, 10.5], [-9.08, 0.0, 11.71], [-7.57, 3.24, 11.79], [-7.57, 5.2, 11.75], [-7.57, 1.29, 11.75], [0.0, 3.24, 13.04], [0.0, 0.0, 13.73], [0.0, 3.24, 15.01], [-7.57, 0.0, 15.01], [-7.57, 1.96, 15.01], [-7.57, 4.52, 15.01], [0.0, 0.0, 16.29], [0.0, 3.24, 16.97], [0.0, 0.0, 18.25], [-7.57, 3.24, 18.25], [-7.57, 5.21, 18.25], [-7.57, 1.28, 18.25], [0.0, 3.24, 19.53], [0.0, 0.0, 20.21], [-0.01, 3.24, 21.53], [-7.56, 6.48, 21.48], [-7.57, 1.96, 21.51], [-7.58, 4.52, 21.48], [-0.02, 6.47, 22.73], [-0.05, 3.26, 23.52], [-9.07, 0.02, 24.62], [-7.55, 3.22, 24.75], [-7.65, 5.2, 24.7], [-7.56, 1.24, 24.68], [-8.98, 3.28, 26.1], [-4.65, 3.09, 46.58], [-5.45, 6.33, 46.58], [-5.86, 4.51, 45.34], [-4.24, 1.27, 45.34], [-2.23, 2.3, 45.42], [-3.34, 5.54, 45.42], [-5.55, 6.4, 44.03], [-4.56, 3.16, 44.03], [-2.25, 4.3, 43.24], [-3.32, 1.06, 43.24], [-1.91, 6.2, 41.95], [-3.66, 2.96, 41.95], [-5.73, 1.9, 41.94], [-4.37, 5.15, 41.94], [-3.35, 1.02, 40.69], [-2.21, 4.27, 40.69], [-4.49, 3.15, 39.85], [-5.62, 6.4, 39.84], [-5.94, 4.47, 38.59], [-4.17, 1.22, 38.59], [-2.09, 2.27, 38.59], [-3.48, 5.51, 38.59], [-5.62, 6.4, 37.33], [-4.48, 3.16, 37.33], [-2.22, 4.27, 36.49], [-3.35, 1.02, 36.49], [-1.9, 6.2, 35.23], [-3.67, 2.96, 35.23], [-5.75, 1.91, 35.23], [-4.35, 5.16, 35.23], [-3.35, 1.02, 33.97], [-2.21, 4.27, 33.97], [-4.49, 3.15, 33.13], [-5.62, 6.4, 33.13], [-5.95, 4.44, 31.81], [-4.18, 1.21, 31.87], [-2.07, 2.21, 31.88], [-3.47, 5.53, 31.89], [-5.6, 6.34, 30.58], [-4.57, 3.08, 30.56], [-2.32, 4.18, 29.95], [-3.32, 0.96, 29.75], [-1.99, 6.04, 28.59], [-3.51, 2.88, 28.41], [-5.33, 1.72, 28.28], [-4.11, 5.0, 28.39], [-2.91, 0.35, 26.82], [-1.61, 4.08, 27.68], [-0.11, 3.09, 46.58], [-0.91, 6.33, 46.58], [-1.32, 4.51, 45.34], [-8.78, 1.27, 45.34], [-6.77, 2.3, 45.42], [-7.88, 5.54, 45.42], [-1.01, 6.4, 44.03], [-0.02, 3.16, 44.03], [-6.79, 4.3, 43.24], [-7.86, 1.06, 43.24], [-6.45, 6.2, 41.95], [-8.2, 2.96, 41.95], [-1.19, 1.9, 41.94], [-8.91, 5.15, 41.94], [-7.89, 1.02, 40.69], [-6.75, 4.27, 40.69], [-9.03, 3.15, 39.85], [-1.08, 6.4, 39.84], [-1.4, 4.47, 38.59], [-8.71, 1.22, 38.59], [-6.63, 2.27, 38.59], [-8.02, 5.51, 38.59], [-1.08, 6.4, 37.33], [-9.02, 3.16, 37.33], [-6.76, 4.27, 36.49], [-7.89, 1.02, 36.49], [-6.44, 6.2, 35.23], [-8.21, 2.96, 35.23], [-1.21, 1.91, 35.23], [-8.89, 5.16, 35.23], [-7.89, 1.02, 33.97], [-6.75, 4.27, 33.97], [-9.03, 3.15, 33.13], [-1.08, 6.4, 33.13], [-1.41, 4.46, 31.93], [-8.73, 1.25, 31.86], [-6.67, 2.3, 31.9], [-7.94, 5.55, 31.81], [-1.01, 6.32, 30.6], [-0.02, 3.25, 30.57], [-6.81, 4.23, 29.41], [-7.89, 1.24, 29.81], [-6.59, 6.39, 28.53], [-8.6, 3.09, 28.34], [-1.33, 1.74, 28.46], [-8.74, 5.44, 28.26], [-7.88, 1.33, 27.37], [-6.02, 6.02, 26.58]], "relaxed_positions_A": [[-6.06, 0.01, 7.18], [-6.05, 3.24, 8.59], [-4.54, 0.0, 8.33], [-4.54, 2.02, 8.38], [-4.54, 4.47, 8.37], [-6.06, 6.48, 9.74], [-6.05, 3.25, 10.5], [-6.05, 0.0, 11.71], [-4.54, 3.24, 11.79], [-4.54, 5.2, 11.75], [-4.54, 1.29, 11.75], [-6.05, 3.24, 13.04], [-6.05, 0.0, 13.73], [-6.05, 3.24, 15.01], [-4.54, 0.0, 15.01], [-4.54, 1.96, 15.01], [-4.54, 4.52, 15.01], [-6.05, 0.0, 16.29], [-6.05, 3.24, 16.97], [-6.05, 0.0, 18.25], [-4.54, 3.24, 18.25], [-4.54, 5.21, 18.25], [-4.54, 1.28, 18.25], [-6.05, 3.24, 19.53], [-6.05, 0.0, 20.21], [-6.05, 3.25, 21.49], [-4.52, 6.48, 21.53], [-4.54, 1.96, 21.52], [-4.52, 4.52, 21.51], [-6.06, 6.44, 22.76], [-6.06, 3.27, 23.44], [-6.04, 6.41, 24.72], [-4.61, 3.24, 24.79], [-4.44, 5.19, 24.71], [-4.59, 1.26, 24.73], [-6.11, 3.28, 26.03], [-3.03, 0.01, 7.18], [-3.02, 3.24, 8.59], [-1.52, 0.0, 8.33], [-1.51, 2.02, 8.38], [-1.51, 4.47, 8.37], [-3.03, 6.48, 9.74], [-3.03, 3.25, 10.5], [-3.03, 0.0, 11.71], [-1.51, 3.24, 11.79], [-1.51, 5.2, 11.75], [-1.51, 1.29, 11.75], [-3.03, 3.24, 13.04], [-3.03, 0.0, 13.73], [-3.03, 3.24, 15.01], [-1.51, 0.0, 15.01], [-1.51, 1.96, 15.01], [-1.51, 4.52, 15.01], [-3.03, 0.0, 16.29], [-3.03, 3.24, 16.97], [-3.03, 0.0, 18.25], [-1.51, 3.24, 18.25], [-1.51, 5.21, 18.25], [-1.51, 1.28, 18.25], [-3.03, 3.24, 19.53], [-3.03, 0.0, 20.21], [-3.02, 3.24, 21.54], [-1.53, 0.0, 21.47], [-1.52, 1.96, 21.5], [-1.52, 4.53, 21.51], [-2.98, 0.03, 22.83], [-3.0, 3.23, 23.55], [-3.03, 0.08, 24.86], [-1.53, 3.28, 24.91], [-1.49, 5.26, 24.97], [-1.43, 1.31, 24.86], [-3.2, 3.06, 26.15], [-0.0, 0.01, 7.18], [-9.08, 3.24, 8.59], [-7.57, 0.0, 8.33], [-7.56, 2.02, 8.38], [-7.56, 4.47, 8.37], [-0.0, 6.48, 9.74], [-0.0, 3.25, 10.5], [-9.08, 0.0, 11.71], [-7.57, 3.24, 11.79], [-7.57, 5.2, 11.75], [-7.57, 1.29, 11.75], [0.0, 3.24, 13.04], [0.0, 0.0, 13.73], [0.0, 3.24, 15.01], [-7.57, 0.0, 15.01], [-7.57, 1.96, 15.01], [-7.57, 4.52, 15.01], [0.0, 0.0, 16.29], [0.0, 3.24, 16.97], [0.0, 0.0, 18.25], [-7.57, 3.24, 18.25], [-7.57, 5.21, 18.25], [-7.57, 1.28, 18.25], [0.0, 3.24, 19.53], [0.0, 0.0, 20.21], [-0.01, 3.24, 21.52], [-7.56, 6.48, 21.47], [-7.57, 1.96, 21.52], [-7.58, 4.52, 21.49], [-0.02, 6.48, 22.73], [-0.06, 3.26, 23.52], [-9.06, 0.02, 24.62], [-7.55, 3.22, 24.75], [-7.65, 5.2, 24.7], [-7.56, 1.24, 24.68], [-8.98, 3.28, 26.1], [-4.65, 3.09, 46.56], [-5.45, 6.33, 46.55], [-5.86, 4.51, 45.32], [-4.24, 1.27, 45.32], [-2.23, 2.3, 45.4], [-3.34, 5.54, 45.4], [-5.55, 6.4, 44.01], [-4.56, 3.16, 44.01], [-2.25, 4.3, 43.22], [-3.32, 1.06, 43.22], [-1.91, 6.2, 41.93], [-3.66, 2.96, 41.93], [-5.73, 1.9, 41.92], [-4.37, 5.15, 41.92], [-3.35, 1.02, 40.67], [-2.21, 4.27, 40.67], [-4.49, 3.15, 39.83], [-5.62, 6.4, 39.82], [-5.94, 4.47, 38.57], [-4.17, 1.22, 38.57], [-2.09, 2.27, 38.57], [-3.48, 5.51, 38.57], [-5.62, 6.4, 37.31], [-4.48, 3.16, 37.31], [-2.22, 4.27, 36.47], [-3.35, 1.02, 36.46], [-1.9, 6.2, 35.21], [-3.67, 2.95, 35.21], [-5.75, 1.91, 35.21], [-4.36, 5.15, 35.21], [-3.35, 1.02, 33.95], [-2.21, 4.27, 33.95], [-4.49, 3.15, 33.11], [-5.62, 6.4, 33.1], [-5.95, 4.44, 31.79], [-4.18, 1.21, 31.85], [-2.07, 2.21, 31.87], [-3.47, 5.54, 31.88], [-5.59, 6.34, 30.56], [-4.58, 3.07, 30.55], [-2.33, 4.17, 29.95], [-3.32, 0.96, 29.76], [-2.0, 6.03, 28.59], [-3.5, 2.87, 28.41], [-5.32, 1.71, 28.29], [-4.1, 4.99, 28.39], [-2.91, 0.36, 26.83], [-1.61, 4.07, 27.69], [-0.11, 3.09, 46.56], [-0.91, 6.33, 46.55], [-1.32, 4.51, 45.32], [-8.78, 1.27, 45.32], [-6.77, 2.3, 45.4], [-7.88, 5.54, 45.4], [-1.01, 6.4, 44.01], [-0.02, 3.16, 44.01], [-6.79, 4.3, 43.22], [-7.86, 1.06, 43.22], [-6.45, 6.2, 41.93], [-8.2, 2.96, 41.93], [-1.19, 1.9, 41.92], [-8.91, 5.15, 41.92], [-7.89, 1.02, 40.67], [-6.75, 4.27, 40.67], [-9.03, 3.15, 39.83], [-1.08, 6.4, 39.82], [-1.4, 4.47, 38.57], [-8.71, 1.22, 38.57], [-6.63, 2.27, 38.57], [-8.02, 5.51, 38.57], [-1.08, 6.4, 37.31], [-9.02, 3.16, 37.31], [-6.76, 4.27, 36.47], [-7.89, 1.02, 36.46], [-6.44, 6.2, 35.21], [-8.21, 2.95, 35.21], [-1.21, 1.91, 35.21], [-8.9, 5.15, 35.21], [-7.89, 1.02, 33.95], [-6.75, 4.27, 33.95], [-9.03, 3.15, 33.11], [-1.08, 6.4, 33.1], [-1.4, 4.46, 31.91], [-8.74, 1.25, 31.85], [-6.68, 2.31, 31.89], [-7.94, 5.55, 31.8], [-1.0, 6.32, 30.59], [-0.02, 3.26, 30.56], [-6.81, 4.24, 29.41], [-7.88, 1.25, 29.8], [-6.6, 6.39, 28.52], [-8.6, 3.09, 28.33], [-1.33, 1.74, 28.47], [-8.74, 5.44, 28.27], [-7.88, 1.32, 27.36], [-6.03, 6.02, 26.58]], "largest_force_eV_per_A": 0.062}, "notes_on_the_results": {"known_limit": "The crystals have begun to react or mix, which the values include, where atoms have lost at least half of their shortest bonds to their own crystal and are bonded to the other: 2 F of YF₃ (from Y to Mg).", "warnings": ["The interface has rearranged, moving an atom of F in YF₃ by 2.0 Å. The work includes that, and another search could end elsewhere."]}, "run_times": ["structure search with the learned potential PET-MAD and D3 (204 atoms): 485 s on 16 vCPUs (AMD EPYC).", "r²SCAN+rVV10 potentials and edges of a bulk crystal in our DFT code, 2 runs (6 to 16 atoms): 3 to 5 s each on 16 vCPUs (AMD EPYC).", "HSE06 band edges of a bulk crystal in our DFT code, 2 runs (6 to 16 atoms): 5 to 9 s each on 16 vCPUs (Intel Xeon).", "r²SCAN+rVV10 relaxation of a slab in our DFT code, 3 runs (96 to 204 atoms): 64 to 251 s each on 16 vCPUs (AMD EPYC).", "r²SCAN+rVV10 single point of a slab in our DFT code, 3 runs (96 to 204 atoms): 90 to 248 s each on 16 vCPUs (AMD EPYC, Intel Xeon)."]}